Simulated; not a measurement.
{"material": "P6₃/mcm Sc₅Si₃(0001) on F-43m GaP(111)B", "family": "metals on semiconductors and insulators", "design": {"substrate": "GaP", "film": "Sc5Si3", "fit": 1}, "method": "One abrupt interface between two stoichiometric slabs in vacuum, at 0 K, with the film strained to the substrate. Indices are on the axes of each space group's standard setting. Each crystal was relaxed beforehand in r²SCAN+rVV10 in VASP. The learned potential PET-MAD ranked its faces and endings, and with D3 chose the arrangement, and but for magnetic metals and some other magnets set the film's thinning and inner displacements and each slab's far face, which DFT holds as they are. r²SCAN+rVV10 in our DFT code (PAW, 480 eV, dipole correction) relaxed up to 6 Å on each side of the interface, and the same atoms of each slab alone, for up to three pairs of endings. The values are those of the pair with the highest work of separation less the cost of its two cuts, which is the potential's less what the bare slabs gain in DFT. Band edges are those of the unstrained bulk crystals in HSE06, plus any spin–orbit shift from r²SCAN in VASP, lined up by the atoms' potentials in each slab's middle, and followed to the interface along any field there.", "check_against_measurements": {"summary": "The barriers were compared with published measurements on 249 pairs, whatever face was measured and with a pair's two barriers related by its measured gap, and were 0.45 eV off for electrons and 0.53 for holes (root mean square), with the largest misses on wide gaps. Their differences between two substrates under one metal beat predicting none, though for electrons only narrowly without the gaps of over 5 eV, but those between two metals on one substrate didn't: they were 0.44 eV off against 0.38, though 70% of those measured at 0.2 eV or more had the right sign. The works were compared with those of 62 pairs, mostly from liquid drops on ceramics or glass and then raised by 28% (the median by which the solid metals' calculated surface energies exceed their liquids' measured surface tensions), and were 0.76 J/m² too high on average, most of all on nitrides, SiC and diamond, and their differences were worse than predicting none (1.04 against 0.54 J/m²). The dipole is unchecked. Where two metals' barriers were calculated to differ by 0.65 eV or more, the measured difference was typically a third of that, so a ranking of metals is the calculation's, and may not hold in real contacts. The 25 electron barriers that were calculated at 0.6 eV or less, with 1.5 eV or more for holes, were 0.5 eV too low on average. About a fifth of the library was added after this comparison: most of its magnets, ordered alloys and semimetals, every crystal of over 24 atoms, and those with Pr, Nd or a noble gas. Eleven electron barriers with those metals, seven of them Cr's, were then 0.77 eV off, or 0.43 without Cr on BN, which was 2.2 eV too low. Three more were stopped unfinished.", "properties": {"electron barrier": {"bar": "missed, with an error in a change of substrate of 0.63 eV, against a bar of 0.40 and 1.31 for predicting no change", "least_change_taken_as_resolved": "0.65 eV"}, "hole barrier": {"bar": "missed, with an error in a change of substrate of 0.80 eV, against a bar of 0.40 and 1.71 for predicting no change", "least_change_taken_as_resolved": "0.8 eV"}}, "failed": {"a barrier's change between two metals on one substrate": "an error of 0.44 eV, against a bar of 0.40 and 0.38 for predicting no change", "work of separation": "an error in a change of 1.04 J/m², against a bar of 0.45 and 0.54 for predicting no change"}}, "known_limit": "Against measurements of liquid metals on crystals with a gap, this method's works of separation did worse than predicting no change. They are those of ideal, clean faces, and can be many times the measured ones, above all on diamond, SiC and nitrides. Our DFT code often warns that a k-mesh, which is shifted off Γ, lacks the crystal's symmetry. For 107 bulk crystals with that warning, the HSE06 gaps were within 0.1 eV of VASP's. Its effect on the slabs is untested.", "warnings": ["Nothing tests how far the two crystals would react in time, or whether this interface could be grown. Other faces, endings or oxygen contents can give very different values."], "caution": "Some of these results are doubtful; see the notes after them.", "substrate": {"formula": "GaP", "space_group": "F-43m", "lattice_lengths_A": [5.434, 5.434, 5.434], "face": "(111)B", "cells_in_the_ending": 4, "outer_planes_before_relaxing": "Ga, P₄ at 2.4 Å", "on_the_relaxed_bare_face": "each element's outermost atom lies at a depth of 0.0 Å for Ga and 0.9 Å for P", "hse06_gap_eV": 2.21, "r2scan_rvv10_gap_without_spin_orbit_coupling_eV": 1.79, "spin_orbit_coupling_included": true, "bare_ionisation_energy_eV": 5.18, "bare_electron_affinity_eV": 2.97}, "film": {"formula": "Sc5Si3", "space_group": "P6_3/mcm", "lattice_lengths_A": [7.882, 7.882, 5.826], "face": "(0001)", "cells_in_the_ending": 1, "outer_planes_before_relaxing": "Sc₂, Sc₃Si₃ at 1.5 Å, Sc₂ at 2.9 Å", "on_the_relaxed_bare_face": "each element's outermost atom lies at a depth of 0.0 Å for Sc and 1.3 Å for Si", "note": "The lattice lengths are the unstrained crystal's, and the bare levels the strained film's.", "bare_work_function_eV": 2.53}, "fit": "1 cell of Sc₅Si₃(0001) on 4 of GaP(111)B, with [2-1-10] along [10-1], in 51.2 Å² and 96 atoms; the film is strained by −2.5% and −2.5% in the plane and +1.2% along its normal", "values": {"electron_barrier_eV": 1.02, "hole_barrier_eV": 1.19, "work_of_separation_J_per_m2": 2.55, "shortest_distance_across_A": 2.48, "interface_dipole_eV": -1.46}, "standard_errors": {}, "definitions": {"electron_barrier_eV": "The substrate's conduction edge less the Fermi level.", "hole_barrier_eV": "The Fermi level less the substrate's valence edge.", "work_of_separation_J_per_m2": "The energy to part the interface into two relaxed slabs, with the film still strained.", "shortest_distance_across_A": "The shortest distance between an atom of the substrate and one of the film.", "interface_dipole_eV": "How far joining raises the film's levels against the substrate's, from where a common vacuum level puts them."}, "search": ["the learned potential PET-MAD, with D3's dispersion, relaxed 64 placings of 6 pairs of endings, and has a work of separation of 2.67 J/m² for this one", "GaP(111)B is made neutral by a partly filled outer plane, and ends, before relaxing and in 4 cells of its face, in Ga, P₄ at 2.4 Å", "Sc₅Si₃ ends, before relaxing and in one cell of its face, in Sc₂, Sc₃Si₃ at 1.5 Å, Sc₂ at 2.9 Å"], "other_endings": ["in the same DFT with GaP ending in P₃, Ga₄ at 0.8 Å, which ranks 0.10 J/m² behind: electron barrier 1.19 eV, hole barrier 1.02 eV, dipole −2.95 eV and work of separation 2.59 J/m², with a bare ionisation energy of 6.50 eV for GaP and Sc–P nearest across (its joined cell's furthest atom, of P, moved 1.40 Å; less sure, for states deep in a bare slab's gap and a rearranged joined cell)", "in the same DFT with Sc₅Si₃ ending in Sc, Sc₃Si₃ at 1.5 Å, Sc₂ at 2.9 Å (the cut goes through a plane of Sc₂, and leaves it partly filled, with Sc), which ranks 0.21 J/m² behind: electron barrier 0.81 eV, hole barrier 1.41 eV, dipole −1.14 eV and work of separation 2.34 J/m², with a bare work function of 2.63 eV for Sc₅Si₃ and Sc–Ga nearest across (its joined cell's furthest atom, of Ga, moved 0.28 Å; less sure, for states deep in a bare slab's gap and a rearranged bare slab)"], "bonding": "shortest distance across 2.48 Å (Sc–Ga, the film's atom first); contacts within 1.17 times their covalent radii and 0.7 Å of both atoms' shortest: Sc–Ga 9.8 per nm² at 2.48–3.26 Å, Sc–P 7.8 per nm² at 2.68–2.87 Å", "structure": {"cell_A": [[7.685, 0.0, 0.0], [-3.843, 6.656, 0.0], [0.0, 0.0, 48.0]], "symbols": "Ga Ga Ga P P P P Ga Ga Ga Ga P P P P Ga Ga Ga Ga P P P P Ga Ga Ga Ga P P P P Ga Ga Ga Ga P P P P Ga Ga Ga Ga P P P P Ga Ga Ga Ga P P P P Ga Ga Ga Ga P P P P Ga Sc Sc Sc Si Si Si Sc Sc Sc Sc Sc Si Si Si Sc Sc Sc Sc Sc Si Si Si Sc Sc Sc Sc Sc Si Si Si Sc Sc", "substrate_atoms": 64, "positions_from_the_learned_potential_A": [[0.14, 4.36, 6.7], [1.92, 1.27, 6.7], [3.71, 4.36, 6.7], [4.05, 2.1, 6.8], [1.92, 5.79, 6.8], [-0.21, 2.1, 6.8], [-1.92, 5.55, 6.87], [1.92, 5.56, 9.19], [3.85, 2.22, 9.19], [-1.92, 5.55, 9.28], [-0.01, 2.22, 9.19], [5.77, 3.32, 10.02], [7.68, 0.01, 10.02], [1.92, 3.33, 10.0], [3.85, 0.01, 10.02], [-0.0, 0.0, 12.36], [-1.92, 3.33, 12.36], [3.84, 0.0, 12.36], [1.92, 3.33, 12.36], [0.0, 4.44, 13.14], [1.92, 1.11, 13.14], [3.84, 4.44, 13.14], [5.76, 1.11, 13.14], [1.92, 1.11, 15.5], [-0.0, 4.44, 15.5], [5.76, 1.11, 15.5], [3.84, 4.44, 15.5], [1.92, 5.55, 16.28], [3.84, 2.22, 16.28], [-1.92, 5.55, 16.28], [0.0, 2.22, 16.28], [3.84, 2.22, 18.63], [1.92, 5.55, 18.63], [-0.0, 2.22, 18.63], [-1.92, 5.55, 18.63], [-0.0, 0.0, 19.42], [-1.92, 3.33, 19.42], [3.84, 0.0, 19.42], [1.92, 3.33, 19.42], [-1.92, 3.33, 21.77], [-0.0, 0.0, 21.77], [1.92, 3.33, 21.77], [3.84, 0.0, 21.77], [1.92, 1.11, 22.56], [-0.0, 4.44, 22.56], [5.76, 1.11, 22.56], [3.84, 4.44, 22.56], [0.01, 4.42, 24.91], [1.92, 1.12, 24.92], [3.82, 4.44, 24.9], [5.78, 1.1, 24.87], [3.88, 2.21, 25.65], [1.91, 5.57, 25.69], [-0.01, 2.2, 25.7], [-1.93, 5.52, 25.68], [1.88, 5.6, 28.04], [3.88, 2.24, 27.97], [-2.01, 5.5, 27.99], [-0.05, 2.2, 28.05], [-1.91, 3.31, 29.07], [7.64, 0.0, 28.99], [1.92, 3.35, 28.63], [3.77, 0.02, 28.9], [2.12, 2.88, 30.84], [3.53, 3.5, 41.3], [0.55, 1.78, 41.29], [0.55, 5.22, 41.3], [-1.4, 3.5, 41.23], [3.01, 6.04, 41.24], [3.01, 0.96, 41.23], [-2.31, 5.72, 40.03], [5.38, 1.28, 40.03], [-0.33, 3.5, 38.47], [2.47, 5.12, 38.47], [2.47, 1.88, 38.47], [4.58, 3.5, 38.5], [0.02, 0.87, 38.49], [0.02, 6.13, 38.5], [5.38, 1.28, 37.04], [-2.3, 5.72, 37.04], [3.4, 3.52, 35.65], [0.59, 1.9, 35.63], [0.61, 5.11, 35.56], [-1.51, 3.52, 35.54], [3.05, 6.14, 35.54], [3.06, 0.86, 35.6], [-2.35, 5.69, 34.03], [5.43, 1.33, 34.03], [-0.32, 3.52, 32.63], [2.45, 5.14, 32.76], [2.46, 1.9, 33.08], [4.57, 3.52, 32.56], [0.0, 0.86, 32.62], [0.01, 6.17, 32.72], [5.01, 1.3, 30.86], [-2.06, 6.13, 30.86]], "relaxed_positions_A": [[0.14, 4.36, 6.7], [1.92, 1.27, 6.7], [3.71, 4.36, 6.7], [4.05, 2.1, 6.8], [1.92, 5.79, 6.8], [-0.21, 2.1, 6.8], [-1.92, 5.55, 6.87], [1.92, 5.56, 9.19], [3.85, 2.22, 9.19], [-1.92, 5.55, 9.28], [-0.01, 2.22, 9.19], [5.77, 3.32, 10.02], [7.68, 0.01, 10.02], [1.92, 3.33, 10.0], [3.85, 0.01, 10.02], [0.0, 0.0, 12.36], [-1.92, 3.33, 12.36], [3.84, 0.0, 12.36], [1.92, 3.33, 12.36], [0.0, 4.44, 13.14], [1.92, 1.11, 13.14], [3.84, 4.44, 13.14], [5.76, 1.11, 13.14], [1.92, 1.11, 15.5], [0.0, 4.44, 15.5], [5.76, 1.11, 15.5], [3.84, 4.44, 15.5], [1.92, 5.55, 16.28], [3.84, 2.22, 16.28], [-1.92, 5.55, 16.28], [0.0, 2.22, 16.28], [3.84, 2.22, 18.63], [1.92, 5.55, 18.63], [0.0, 2.22, 18.63], [-1.92, 5.55, 18.63], [0.0, 0.0, 19.42], [-1.92, 3.33, 19.42], [3.84, 0.0, 19.42], [1.92, 3.33, 19.42], [-1.92, 3.33, 21.77], [0.0, 0.0, 21.77], [1.92, 3.33, 21.77], [3.84, 0.0, 21.77], [1.92, 1.11, 22.56], [0.0, 4.44, 22.56], [5.76, 1.11, 22.56], [3.84, 4.44, 22.56], [0.02, 4.42, 24.92], [1.93, 1.1, 24.92], [3.83, 4.44, 24.91], [5.79, 1.1, 24.88], [3.88, 2.21, 25.65], [1.92, 5.56, 25.7], [-0.0, 2.2, 25.7], [-1.92, 5.52, 25.69], [1.88, 5.58, 28.07], [3.87, 2.22, 27.98], [-2.0, 5.47, 28.02], [-0.04, 2.17, 28.07], [-1.91, 3.27, 29.05], [7.65, -0.03, 28.99], [1.92, 3.33, 28.65], [3.77, 0.01, 28.91], [2.11, 2.9, 30.88], [3.51, 3.52, 41.4], [0.53, 1.8, 41.38], [0.53, 5.24, 41.39], [-1.41, 3.52, 41.32], [2.99, 6.06, 41.33], [2.99, 0.98, 41.33], [-2.32, 5.74, 40.12], [5.37, 1.3, 40.13], [-0.34, 3.52, 38.56], [2.46, 5.14, 38.57], [2.46, 1.91, 38.56], [4.56, 3.52, 38.59], [0.01, 0.89, 38.59], [0.01, 6.15, 38.59], [5.37, 1.3, 37.13], [-2.32, 5.74, 37.13], [3.38, 3.53, 35.74], [0.59, 1.92, 35.72], [0.6, 5.13, 35.63], [-1.53, 3.54, 35.64], [3.04, 6.18, 35.62], [3.06, 0.87, 35.65], [-2.38, 5.68, 34.11], [5.44, 1.38, 34.12], [-0.3, 3.55, 32.69], [2.42, 5.14, 32.84], [2.44, 1.93, 33.14], [4.57, 3.55, 32.57], [-0.02, 0.87, 32.64], [-0.01, 6.22, 32.81], [4.94, 1.34, 30.93], [-2.05, 6.24, 30.94]], "largest_force_eV_per_A": 0.02}, "notes_on_the_results": {"warnings": ["Alone, the slab of GaP has states deep in its gap, as a face that isn't fully reconstructed does. Its bare levels, the dipole and the work may therefore be far from a real surface's, and so may the line-up where the crystals hardly bond.", "Alone, the slab of GaP has rearranged, moving an atom of Ga by 2.5 Å. Its bare levels are that slab's, and the work is measured against it."]}, "run_times": ["structure search with the learned potential PET-MAD and D3 (96 atoms): 334 s on 16 vCPUs (Intel Xeon).", "r²SCAN+rVV10 potentials and edges of a bulk crystal in our DFT code (2 atoms): 3 s on 16 vCPUs (AMD EPYC).", "HSE06 band edges of a bulk crystal in our DFT code (2 atoms): 8 s on 16 vCPUs (Intel Xeon).", "r²SCAN+rVV10 relaxation of a slab in our DFT code, 7 runs (32 to 96 atoms): 42 to 493 s each on 16 vCPUs (AMD EPYC, Intel Xeon).", "r²SCAN+rVV10 single point of a slab in our DFT code, 7 runs (32 to 96 atoms): 51 to 456 s each on 16 vCPUs (AMD EPYC, Intel Xeon)."]}